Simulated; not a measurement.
{"series": "added HX (5.3 per nm², or 7/3 for each (1×1) cell of the unreconstructed face), on bare monoclinic HfO₂(-111)", "what_changes": "the halogen X", "about": "These values are gathered from the members' own records, and the series may have further members that aren't given here. A pair of members is compared in the methods that have both. The methods disagree on it if two put it in opposite orders, each by more than any stated margin, and it's otherwise too close to tell if one is within that margin. Signs are counted likewise. A percentage is null where the mean size is within the margin. Agreement between methods doesn't show that they're right.", "quantities": [{"quantity": "the mean energy of HX(g) → HX(surface, split or whole), in eV", "methods_and_checks": ["r²SCAN+rVV10, on the lowest structures that a search on learned potentials and DFT's relaxations found. A mean or a change counts from the starting surface. RPBE, rev-vdW-DF2 and HSE06 are single points on the r²SCAN+rVV10 structures and lattice, and of those only rev-vdW-DF2 has dispersion. The cell keeps the untreated lattice, so a modified layer can be strained. Energies have no zero-point, thermal or spin–orbit terms, and none is a barrier. These values haven't been checked against measurements."], "members": [{"member": "F", "note": "Back bonds broken in the cell: 6. Added atoms that lie beneath a neighbour, other than H on N, O or a halogen: 0. Still whole: 0 of the 7 HF. New bonds among the surface's own atoms: 3 Hf–O. Formed, and still on the surface: 3 H₂O (3 bonded to an atom of the surface).", "r²SCAN+rVV10": -1.97, "RPBE": -1.29, "rev-vdW-DF2": -1.73, "HSE06": -1.68}, {"member": "Cl", "note": "Back bonds broken in the cell: 6. Added atoms that lie beneath a neighbour, other than H on N, O or a halogen: 0. Still whole: 0 of the 7 HCl. New bonds among the surface's own atoms: 3 Hf–O. Formed, and still on the surface: 3 H₂O (3 bonded to an atom of the surface).", "r²SCAN+rVV10": -1.75, "RPBE": -0.89, "rev-vdW-DF2": -1.52, "HSE06": -1.42}, {"member": "Br", "note": "Back bonds broken in the cell: 4. Added atoms that lie beneath a neighbour, other than H on N, O or a halogen: 0. Still whole: 0 of the 7 HBr. New bonds among the surface's own atoms: 2 Hf–O. Formed, and still on the surface: 2 H₂O (2 bonded to an atom of the surface).", "r²SCAN+rVV10": -1.78, "RPBE": -0.82, "rev-vdW-DF2": -1.5, "HSE06": -1.41}], "agreement": {"margin": 0.03, "all methods": {"on_each_member's_sign": {"agree": 3, "disagree": 0}, "on_each_pair's_order": {"agree": 2, "disagree": 0, "too_close_to_tell": 1}}, "RPBE against r²SCAN+rVV10": {"on_each_member's_sign": {"agree": 3, "disagree": 0}, "on_each_pair's_order": {"agree": 2, "disagree": 0, "too_close_to_tell": 1}, "mean_difference": 0.833, "mean_absolute_difference_as_percent_of_the_mean_size": 45.5, "mean_absolute_difference_in_changes_between_members_as_percent_of_their_mean_size": 127.3}, "rev-vdW-DF2 against r²SCAN+rVV10": {"on_each_member's_sign": {"agree": 3, "disagree": 0}, "on_each_pair's_order": {"agree": 2, "disagree": 0, "too_close_to_tell": 1}, "mean_difference": 0.25, "mean_absolute_difference_as_percent_of_the_mean_size": 13.6, "mean_absolute_difference_in_changes_between_members_as_percent_of_their_mean_size": 22.7}, "HSE06 against r²SCAN+rVV10": {"on_each_member's_sign": {"agree": 3, "disagree": 0}, "on_each_pair's_order": {"agree": 2, "disagree": 0, "too_close_to_tell": 1}, "mean_difference": 0.33, "mean_absolute_difference_as_percent_of_the_mean_size": 18.0, "mean_absolute_difference_in_changes_between_members_as_percent_of_their_mean_size": 36.4}}}, {"quantity": "the rise of the vacuum level over the slab's inside, in eV", "methods_and_checks": ["r²SCAN+rVV10, on the lowest structures that a search on learned potentials and DFT's relaxations found. A mean or a change counts from the starting surface. RPBE, rev-vdW-DF2 and HSE06 are single points on the r²SCAN+rVV10 structures and lattice, and of those only rev-vdW-DF2 has dispersion. The cell keeps the untreated lattice, so a modified layer can be strained. Energies have no zero-point, thermal or spin–orbit terms, and none is a barrier. These values haven't been checked against measurements. A rebuilt layer's shift of levels depends on the structure that its search ended in, which all the methods share. In 76 such layers a second search moved it by a mean 22% (0.24 eV) in r²SCAN+rVV10, and by up to 2 eV, with a change of sign. It moved 78 plain overlayers' shifts by a mean 4%, and seven of those by 0.05 to 0.5 eV."], "members": [{"member": "F", "r²SCAN+rVV10": 0.06, "RPBE": 0.09, "rev-vdW-DF2": 0.02, "HSE06": 0.12}, {"member": "Cl", "r²SCAN+rVV10": 0.82, "RPBE": 0.86, "rev-vdW-DF2": 0.73, "HSE06": 0.87}, {"member": "Br", "r²SCAN+rVV10": 1.07, "RPBE": 1.08, "rev-vdW-DF2": 0.93, "HSE06": 1.12}], "agreement": {"margin": 0.03, "all methods": {"on_each_member's_sign": {"agree": 2, "disagree": 0, "too_close_to_tell": 1}, "on_each_pair's_order": {"agree": 3, "disagree": 0}}, "RPBE against r²SCAN+rVV10": {"on_each_member's_sign": {"agree": 3, "disagree": 0}, "on_each_pair's_order": {"agree": 3, "disagree": 0}, "mean_difference": 0.0267, "mean_absolute_difference_as_percent_of_the_mean_size": 4.1, "mean_absolute_difference_in_changes_between_members_as_percent_of_their_mean_size": 3.0}, "rev-vdW-DF2 against r²SCAN+rVV10": {"on_each_member's_sign": {"agree": 2, "disagree": 0, "too_close_to_tell": 1}, "on_each_pair's_order": {"agree": 3, "disagree": 0}, "mean_difference": -0.09, "mean_absolute_difference_as_percent_of_the_mean_size": 13.8, "mean_absolute_difference_in_changes_between_members_as_percent_of_their_mean_size": 9.9}, "HSE06 against r²SCAN+rVV10": {"on_each_member's_sign": {"agree": 3, "disagree": 0}, "on_each_pair's_order": {"agree": 3, "disagree": 0}, "mean_difference": 0.0533, "mean_absolute_difference_as_percent_of_the_mean_size": 8.2, "mean_absolute_difference_in_changes_between_members_as_percent_of_their_mean_size": 1.0}}}, {"quantity": "the energy to take off HfX₄(g), in eV", "methods_and_checks": ["r²SCAN+rVV10. Each value is one local removal from the lowest structure that a search found, with ligands from within 5 Å. What stays behind was only relaxed, so a value is an upper bound, and can jump by several eV between members with the atom that was within reach and how well its hole heals. All the methods share those structures, so their agreement doesn't make such a jump a trend in etching. None has been checked against a measurement. RPBE, rev-vdW-DF2 and HSE06 are single points on the r²SCAN+rVV10 structures and lattice, and of those only rev-vdW-DF2 has dispersion. The cell keeps the untreated lattice, so a modified layer can be strained. Energies have no zero-point, thermal or spin–orbit terms, and none is a barrier."], "members": [{"member": "F", "note": "Bonds cut: 5 Hf–O and 4 Hf–F. It had 1 of its 4 ligands, and took 3 from other atoms.", "r²SCAN+rVV10": 7.43, "RPBE": 4.01, "rev-vdW-DF2": 6.39, "HSE06": 6.1}, {"member": "Cl", "note": "Bonds cut: 7 Hf–O and 6 Hf–Cl. It had none of its 4 ligands, and took 4 from other atoms. With the rest in its lowest known form it would be 6.08 eV in r²SCAN+rVV10.", "r²SCAN+rVV10": 6.97, "RPBE": 2.98, "rev-vdW-DF2": 6.0, "HSE06": 5.33}, {"member": "Br", "note": "Bonds cut: 5 Hf–O and 4 Hf–Br. It had 1 of its 4 ligands, and took 3 from other atoms. With the rest in its lowest known form it would be 6.29 eV in r²SCAN+rVV10.", "r²SCAN+rVV10": 6.65, "RPBE": 2.34, "rev-vdW-DF2": 5.67, "HSE06": 4.77}], "agreement": {"margin": 0.03, "all methods": {"on_each_member's_sign": {"agree": 3, "disagree": 0}, "on_each_pair's_order": {"agree": 3, "disagree": 0}}, "RPBE against r²SCAN+rVV10": {"on_each_member's_sign": {"agree": 3, "disagree": 0}, "on_each_pair's_order": {"agree": 3, "disagree": 0}, "mean_difference": -3.91, "mean_absolute_difference_as_percent_of_the_mean_size": 55.7, "mean_absolute_difference_in_changes_between_members_as_percent_of_their_mean_size": 114.1}, "rev-vdW-DF2 against r²SCAN+rVV10": {"on_each_member's_sign": {"agree": 3, "disagree": 0}, "on_each_pair's_order": {"agree": 3, "disagree": 0}, "mean_difference": -0.997, "mean_absolute_difference_as_percent_of_the_mean_size": 14.2, "mean_absolute_difference_in_changes_between_members_as_percent_of_their_mean_size": 9.0}, "HSE06 against r²SCAN+rVV10": {"on_each_member's_sign": {"agree": 3, "disagree": 0}, "on_each_pair's_order": {"agree": 3, "disagree": 0}, "mean_difference": -1.62, "mean_absolute_difference_as_percent_of_the_mean_size": 23.0, "mean_absolute_difference_in_changes_between_members_as_percent_of_their_mean_size": 70.5}}}, {"quantity": "the energy to take off H₂O(g), in eV", "methods_and_checks": ["r²SCAN+rVV10. Each value is one local removal from the lowest structure that a search found, with ligands from within 5 Å. What stays behind was only relaxed, so a value is an upper bound, and can jump by several eV between members with the atom that was within reach and how well its hole heals. All the methods share those structures, so their agreement doesn't make such a jump a trend in etching. None has been checked against a measurement. RPBE, rev-vdW-DF2 and HSE06 are single points on the r²SCAN+rVV10 structures and lattice, and of those only rev-vdW-DF2 has dispersion. The cell keeps the untreated lattice, so a modified layer can be strained. Energies have no zero-point, thermal or spin–orbit terms, and none is a barrier."], "members": [{"member": "F", "note": "Bonds cut: 1 Hf–O. It had 2 of its 2 ligands already.", "r²SCAN+rVV10": 1.42, "RPBE": 0.75, "rev-vdW-DF2": 1.25, "HSE06": 1.13}, {"member": "Cl", "note": "Bonds cut: 1 Hf–O. It had 2 of its 2 ligands already.", "r²SCAN+rVV10": 1.48, "RPBE": 0.83, "rev-vdW-DF2": 1.34, "HSE06": 1.22}, {"member": "Br", "note": "Bonds cut: 2 Hf–O and 1 O–H. It had 1 of its 2 ligands, and took 1 from other atoms.", "r²SCAN+rVV10": 1.46, "RPBE": 0.59, "rev-vdW-DF2": 1.2, "HSE06": 1.16}], "agreement": {"margin": 0.03, "all methods": {"on_each_member's_sign": {"agree": 3, "disagree": 0}, "on_each_pair's_order": {"agree": 1, "disagree": 1, "too_close_to_tell": 1}}, "RPBE against r²SCAN+rVV10": {"on_each_member's_sign": {"agree": 3, "disagree": 0}, "on_each_pair's_order": {"agree": 1, "disagree": 1, "too_close_to_tell": 1}, "mean_difference": -0.73, "mean_absolute_difference_as_percent_of_the_mean_size": 50.2, "mean_absolute_difference_in_changes_between_members_as_percent_of_their_mean_size": 366.7}, "rev-vdW-DF2 against r²SCAN+rVV10": {"on_each_member's_sign": {"agree": 3, "disagree": 0}, "on_each_pair's_order": {"agree": 1, "disagree": 1, "too_close_to_tell": 1}, "mean_difference": -0.19, "mean_absolute_difference_as_percent_of_the_mean_size": 13.1, "mean_absolute_difference_in_changes_between_members_as_percent_of_their_mean_size": 200.0}, "HSE06 against r²SCAN+rVV10": {"on_each_member's_sign": {"agree": 3, "disagree": 0}, "on_each_pair's_order": {"agree": 1, "disagree": 0, "too_close_to_tell": 2}, "mean_difference": -0.283, "mean_absolute_difference_as_percent_of_the_mean_size": 19.5, "mean_absolute_difference_in_changes_between_members_as_percent_of_their_mean_size": 66.7}}}]}